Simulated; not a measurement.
{"series": "Pairs of Ca on a site of La with a defect on a site of O in rhombohedral LaAlO3, at the charge +1", "what_changes": "the partner", "about": "These values are gathered from the members' own records, and the series may have further members that aren't given here. A pair of members is compared in the methods that have both. The methods disagree on it if two put it in opposite orders, each by more than any stated margin, and it's otherwise too close to tell if one is within that margin. Signs are counted likewise. A percentage is null where the mean size is within the margin. Agreement between methods doesn't show that they're right.", "quantities": [{"quantity": "the relaxation volume with the Fermi level tied to the conduction band's edge, in Å³", "methods_and_checks": ["Plane-wave PAW DFT, from supercells' stresses, with each method on its own lattice. Against measurements, and as a share of their mean size, HSE06 missed the volumes of 12 dopants in Si, Ge, GaAs and diamond by 20% on average, the pressure shifts of 16 levels in Si, Ge, GaAs and InP by 19%, and the traceless dipoles of 6 defects in Si and diamond by 26%, with every clear sign right. Most of those levels' shifts are largely the band's own. No other host was checked, and so no oxide or nitride."], "members": [{"member": "F on a site of O", "note": "This volume probably depends on the supercell.", "HSE06": -2.3, "DD-r²SCAN": -2.5, "HSEsol": -2.9}, {"member": "a vacancy of O", "HSE06": -3.9, "DD-r²SCAN": -4.1, "r²SCAN": -3.8}], "agreement": {"margin": 0.7, "all methods": {"on_each_member's_sign": {"agree": 2, "disagree": 0}, "on_each_pair's_order": {"agree": 1, "disagree": 0}}, "DD-r²SCAN against HSE06": {"on_each_member's_sign": {"agree": 2, "disagree": 0}, "on_each_pair's_order": {"agree": 1, "disagree": 0}, "mean_difference": -0.2, "mean_absolute_difference_as_percent_of_the_mean_size": 6.5, "mean_absolute_difference_in_changes_between_members_as_percent_of_their_mean_size": 0.0}}}]}